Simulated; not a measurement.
{"material": "Pmc2₁ ScAlN₂(110) [wurtzite (10-10)] on P4/nmm CaHI(001)", "family": "junctions of semiconductors and insulators", "design": {"substrate": "CaHI", "film": "ScAlN2", "fit": 1}, "method": "One abrupt interface between two stoichiometric slabs in vacuum, at 0 K, with the film strained to the substrate. Indices are on the axes of each space group's standard setting. Each crystal was relaxed beforehand in r²SCAN+rVV10 in VASP. The learned potential PET-MAD ranked its faces and endings, and with D3 chose the arrangement, and but for magnetic metals and some other magnets set the film's thinning and inner displacements and each slab's far face, which DFT holds as they are. r²SCAN+rVV10 in our DFT code (PAW, 480 eV, dipole correction) relaxed up to 6 Å on each side of the interface, and the same atoms of each slab alone, for up to three pairs of endings. The values are those of the pair with the highest work of separation less the cost of its two cuts, which is the potential's less what the bare slabs gain in DFT. Band edges are those of the unstrained bulk crystals in HSE06, plus any spin–orbit shift from r²SCAN in VASP, lined up by the atoms' potentials in each slab's middle, and followed to the interface along any field there.", "check_against_measurements": {"summary": "The valence offsets were compared with published measurements on 103 pairs, whatever face was measured, and the conduction offsets on 40, many of them derived from measured gaps. They were 0.91 and 0.93 eV off (root mean square). Half of the valence offsets were within 0.38 eV, but 19 missed by over 1 eV, and the worst by 3.9 eV. Sorted afterwards, those with a face that is said to be made neutral by a partly filled plane, or with a warning of a field, did no better than predicting no change, and those with a gap of over 6 eV were about 1.2 eV off. The work and the dipole are unchecked. About a fifth of the library was added after this comparison: most of its magnets, ordered alloys and semimetals, every crystal of over 24 atoms, and those with Pr, Nd or a noble gas.", "properties": {"valence offset": {"bar": "missed, with a mean error in a change of 0.92 eV, against a bar of 0.35 and 1.76 for predicting no change", "least_change_taken_as_resolved": "0.95 eV"}, "conduction offset": {"bar": "missed, with a mean error in a change of 0.70 eV, against a bar of 0.35 and 1.42 for predicting no change", "least_change_taken_as_resolved": "0.95 eV"}}}, "warnings": ["ScAlN₂ is a small ordered cell, which stands for a crystal whose mixed atoms are usually disordered. Its gap and band edges may differ from a random one's by a few tenths of an eV.", "Nothing tests how far the two crystals would react in time, or whether this interface could be grown. Other faces, endings or oxygen contents can give very different values."], "substrate": {"formula": "CaHI", "space_group": "P4/nmm", "lattice_lengths_A": [4.012, 4.012, 8.758], "face": "(001)", "cells_in_the_ending": 1, "outer_planes_before_relaxing": "I, Ca at 1.6 Å, H₂ at 2.8 Å", "on_the_relaxed_bare_face": "each element's outermost atom lies at a depth of 0.0 Å for I, 1.6 Å for Ca and 2.8 Å for H", "hse06_gap_eV": 3.91, "r2scan_rvv10_gap_without_spin_orbit_coupling_eV": 3.6, "spin_orbit_coupling_included": true, "bare_ionisation_energy_eV": 6.61, "bare_electron_affinity_eV": 2.7}, "film": {"formula": "ScAlN2", "space_group": "Pmc2_1", "lattice_lengths_A": [3.322, 5.916, 4.934], "face": "(110)", "cells_in_the_ending": 1, "outer_planes_before_relaxing": "ScAlN₂, ScAlN₂ at 1.0 Å, ScAlN₂ at 3.0 Å", "on_the_relaxed_bare_face": "each element's outermost atom lies at a depth of 0.0 Å for Sc, 0.2 Å for N and 0.5 Å for Al", "note": "The lattice lengths are the unstrained crystal's, and the bare levels the strained film's.", "hse06_gap_eV": 4.21, "r2scan_rvv10_gap_without_spin_orbit_coupling_eV": 3.37, "spin_orbit_coupling_included": false, "bare_ionisation_energy_eV": 5.23, "bare_electron_affinity_eV": 1.02}, "fit": "3 cells of ScAlN₂(110) on 6 of CaHI(001), with [1-11] along [100], in 96.6 Å² and 276 atoms; the film is strained by +0.9% and −4.7% in the plane and +2.3% along its normal", "values": {"valence_offset_eV": 1.58, "conduction_offset_eV": 1.87, "work_of_separation_J_per_m2": 0.37, "shortest_distance_across_A": 3.05, "interface_dipole_eV": 0.2, "alignment": "staggered (type II), with the lower conduction edge in CaHI and the higher valence edge in ScAlN₂"}, "standard_errors": {}, "definitions": {"valence_offset_eV": "The film's valence edge less the substrate's.", "conduction_offset_eV": "The film's conduction edge less the substrate's.", "work_of_separation_J_per_m2": "The energy to part the interface into two relaxed slabs, with the film still strained.", "shortest_distance_across_A": "The shortest distance between an atom of the substrate and one of the film.", "interface_dipole_eV": "How far joining raises the film's levels against the substrate's, from where a common vacuum level puts them."}, "search": ["the learned potential PET-MAD, with D3's dispersion, relaxed 32 placings, and has a work of separation of 0.42 J/m² for this one", "CaHI ends, before relaxing and in one cell of its face, in I, Ca at 1.6 Å, H₂ at 2.8 Å", "ScAlN₂ ends, before relaxing and in one cell of its face, in ScAlN₂, ScAlN₂ at 1.0 Å, ScAlN₂ at 3.0 Å", "ScAlN₂'s indices are on its ordered cell's axes, and its (110) is the (10-10) face of its parent wurtzite"], "other_endings": [], "bonding": "shortest distance across 3.05 Å (Sc–I, the film's atom first); contacts within 1.17 times their covalent radii and 0.7 Å of both atoms' shortest: Sc–I 3.1 per nm² at 3.05–3.27 Å", "structure": {"cell_A": [[8.023, 0.0, 0.0], [0.0, 12.035, 0.0], [0.0, 0.0, 60.48]], "symbols": "I Ca H H Ca I I Ca H H Ca I I Ca H H Ca I I Ca H H Ca I I Ca H H Ca I I Ca H H Ca I I Ca H H Ca I I Ca H H Ca I I Ca H H Ca I I Ca H H Ca I I Ca H H Ca I I Ca H H Ca I I Ca H H Ca I I Ca H H Ca I I Ca H H Ca I I Ca H H Ca I I Ca H H Ca I I Ca H H Ca I N Sc Al N N Al Sc N N Sc Al N N Al Sc N N Sc Al N N Al Sc N N Sc Al N N Al Sc N N Sc Al N N Al Sc N N Sc Al N N Al Sc N N Sc Al N N Al Sc N N Sc Al N N Al Sc N N Sc Al N N Al Sc N N Sc Al N N Al Sc N N Sc Al N N Al Sc N N Sc Al N N Al Sc N N Sc Al N N Al Sc N N Sc Al N N Al Sc N N Sc Al N N Al Sc N N Sc Al N N Al Sc N N Sc Al N N Al Sc N N Sc Al N N Al Sc N N Sc Al N N Al Sc N N Sc Al N N Al Sc N N Sc Al N N Al Sc N", "substrate_atoms": 108, "positions_from_the_learned_potential_A": [[2.01, 12.03, 7.71], [0.0, 2.0, 9.3], [0.0, 12.03, 10.51], [2.0, 2.01, 10.51], [2.01, 0.0, 11.73], [0.0, 2.01, 13.3], [2.01, 0.0, 16.48], [0.0, 2.01, 18.05], [0.0, 0.0, 19.27], [2.01, 2.01, 19.27], [2.01, 0.0, 20.48], [0.0, 2.01, 22.06], [2.01, 0.0, 25.24], [8.02, 2.02, 26.76], [8.02, 0.04, 28.0], [1.97, 2.02, 28.03], [2.0, 0.0, 29.18], [8.0, 1.98, 30.87], [2.01, 4.01, 7.71], [0.0, 6.02, 9.3], [0.0, 4.01, 10.51], [2.0, 6.02, 10.51], [2.01, 4.01, 11.73], [0.0, 6.02, 13.3], [2.01, 4.01, 16.48], [0.0, 6.02, 18.05], [0.0, 4.01, 19.27], [2.01, 6.02, 19.27], [2.01, 4.01, 20.48], [0.0, 6.02, 22.06], [2.01, 4.01, 25.24], [8.02, 6.01, 26.76], [8.02, 4.01, 28.05], [1.99, 6.01, 28.01], [2.02, 4.02, 29.22], [0.03, 6.04, 30.89], [2.01, 8.02, 7.71], [0.0, 10.03, 9.3], [0.0, 8.02, 10.51], [2.0, 10.03, 10.51], [2.01, 8.02, 11.73], [0.0, 10.03, 13.3], [2.01, 8.02, 16.48], [0.0, 10.03, 18.05], [0.0, 8.02, 19.27], [2.01, 10.03, 19.27], [2.01, 8.02, 20.48], [0.0, 10.03, 22.06], [2.01, 8.02, 25.24], [8.02, 10.03, 26.81], [8.02, 7.99, 28.0], [2.03, 10.03, 28.0], [1.99, 8.01, 29.18], [0.0, 10.03, 30.7], [6.02, 12.03, 7.71], [4.01, 2.0, 9.3], [4.01, 12.03, 10.51], [6.02, 2.01, 10.51], [6.02, 0.0, 11.73], [4.01, 2.01, 13.3], [6.02, 0.0, 16.48], [4.01, 2.01, 18.05], [4.01, 0.0, 19.27], [6.02, 2.01, 19.27], [6.02, 0.0, 20.48], [4.01, 2.01, 22.06], [6.02, 0.0, 25.24], [4.01, 2.01, 26.8], [4.0, 12.02, 28.01], [6.03, 2.02, 28.01], [6.01, 0.01, 29.18], [4.0, 2.0, 30.77], [6.02, 4.01, 7.71], [4.01, 6.02, 9.3], [4.01, 4.01, 10.51], [6.02, 6.02, 10.51], [6.02, 4.01, 11.73], [4.01, 6.02, 13.3], [6.02, 4.01, 16.48], [4.01, 6.02, 18.05], [4.01, 4.01, 19.27], [6.02, 6.02, 19.27], [6.02, 4.01, 20.48], [4.01, 6.02, 22.06], [6.02, 4.01, 25.24], [4.01, 6.02, 26.79], [4.01, 4.02, 28.0], [6.04, 6.01, 28.04], [6.0, 4.0, 29.22], [4.01, 6.02, 30.77], [6.02, 8.02, 7.71], [4.01, 10.03, 9.3], [4.01, 8.02, 10.51], [6.02, 10.03, 10.51], [6.02, 8.02, 11.73], [4.01, 10.03, 13.3], [6.02, 8.02, 16.48], [4.01, 10.03, 18.05], [4.01, 8.02, 19.27], [6.02, 10.03, 19.27], [6.02, 8.02, 20.48], [4.01, 10.03, 22.06], [6.02, 8.02, 25.24], [4.01, 10.03, 26.76], [4.01, 8.03, 28.02], [5.99, 10.03, 28.0], [6.03, 8.02, 29.19], [4.02, 10.02, 30.77], [0.5, 6.7, 52.68], [7.38, 5.07, 52.77], [4.76, 7.22, 52.23], [5.66, 8.73, 52.58], [0.4, 3.62, 51.77], [7.36, 2.07, 51.76], [7.32, 8.05, 51.66], [5.84, 5.87, 51.56], [1.8, 5.82, 49.79], [0.55, 4.08, 49.74], [5.97, 6.18, 49.63], [6.92, 7.81, 49.62], [4.39, 6.69, 48.82], [3.29, 5.16, 48.76], [0.51, 7.09, 48.65], [7.03, 4.95, 48.61], [5.72, 8.91, 46.84], [4.51, 7.14, 46.81], [7.19, 5.24, 46.71], [0.13, 6.86, 46.65], [5.64, 5.74, 45.84], [4.54, 4.23, 45.79], [1.77, 6.16, 45.69], [0.25, 4.0, 45.66], [7.01, 7.95, 43.88], [5.79, 6.17, 43.84], [0.45, 4.27, 43.75], [1.42, 5.9, 43.68], [6.92, 4.78, 42.88], [5.83, 3.27, 42.83], [5.72, 9.21, 42.72], [4.21, 7.05, 42.7], [0.26, 6.99, 40.92], [7.07, 5.21, 40.88], [4.41, 7.32, 40.79], [5.37, 8.95, 40.72], [0.18, 3.82, 39.91], [7.11, 2.3, 39.87], [7.0, 8.24, 39.76], [5.49, 6.08, 39.74], [1.52, 6.03, 37.98], [0.3, 4.25, 37.91], [5.65, 6.37, 37.82], [6.63, 8.01, 37.75], [4.11, 6.88, 36.95], [2.99, 5.39, 36.95], [0.26, 7.27, 36.83], [6.73, 5.13, 36.81], [5.36, 9.14, 35.04], [4.19, 7.31, 34.9], [6.89, 5.39, 34.85], [7.87, 7.01, 34.81], [5.35, 5.92, 33.98], [4.32, 4.52, 34.35], [1.48, 6.38, 33.78], [7.93, 4.1, 34.01], [3.17, 10.71, 52.68], [2.03, 9.08, 52.77], [7.44, 11.24, 52.23], [0.31, 0.71, 52.58], [3.08, 7.64, 51.77], [2.01, 6.08, 51.76], [1.97, 0.02, 51.66], [0.49, 9.88, 51.56], [4.47, 9.83, 49.79], [3.23, 8.09, 49.74], [0.62, 10.19, 49.63], [1.57, 11.82, 49.62], [7.06, 10.7, 48.82], [5.96, 9.17, 48.76], [3.19, 11.11, 48.65], [1.68, 8.96, 48.61], [0.37, 0.89, 46.84], [7.18, 11.15, 46.81], [1.84, 9.25, 46.71], [2.81, 10.87, 46.65], [0.29, 9.76, 45.84], [7.22, 8.24, 45.79], [4.44, 10.17, 45.69], [2.93, 8.01, 45.66], [1.66, 11.96, 43.88], [0.44, 10.18, 43.84], [3.12, 8.29, 43.75], [4.09, 9.91, 43.68], [1.58, 8.79, 42.88], [0.48, 7.28, 42.83], [0.37, 1.18, 42.72], [6.89, 11.06, 42.7], [2.94, 11.0, 40.92], [1.72, 9.22, 40.88], [7.08, 11.34, 40.79], [0.02, 0.93, 40.72], [2.86, 7.83, 39.91], [1.76, 6.32, 39.87], [1.66, 0.22, 39.76], [0.14, 10.1, 39.74], [4.19, 10.05, 37.98], [2.97, 8.27, 37.92], [0.31, 10.38, 37.82], [1.28, 12.02, 37.75], [6.78, 10.89, 36.95], [5.66, 9.4, 36.95], [2.92, 11.27, 36.81], [1.39, 9.15, 36.8], [0.04, 1.12, 35.04], [6.9, 11.33, 34.91], [1.53, 9.39, 34.82], [2.52, 11.02, 34.78], [7.99, 9.9, 33.99], [6.96, 8.51, 34.37], [4.19, 10.41, 33.8], [2.55, 8.09, 33.95], [5.85, 2.69, 52.68], [4.7, 1.05, 52.77], [2.09, 3.21, 52.23], [2.98, 4.72, 52.58], [5.75, 11.65, 51.77], [4.68, 10.09, 51.76], [4.64, 4.03, 51.66], [3.16, 1.85, 51.56], [7.14, 1.81, 49.79], [5.9, 0.07, 49.74], [3.29, 2.17, 49.63], [4.24, 3.8, 49.62], [1.71, 2.68, 48.82], [0.61, 1.15, 48.76], [5.86, 3.08, 48.65], [4.35, 0.93, 48.61], [3.05, 4.9, 46.84], [1.83, 3.12, 46.81], [4.52, 1.22, 46.71], [5.48, 2.85, 46.65], [2.97, 1.73, 45.84], [1.87, 0.22, 45.79], [7.11, 2.14, 45.69], [5.6, 12.02, 45.66], [4.33, 3.94, 43.88], [3.12, 2.16, 43.84], [5.8, 0.26, 43.75], [6.76, 1.89, 43.68], [4.25, 0.77, 42.88], [3.15, 11.29, 42.83], [3.05, 5.19, 42.72], [1.54, 3.03, 42.7], [5.61, 2.98, 40.92], [4.4, 1.2, 40.88], [1.73, 3.31, 40.79], [2.7, 4.94, 40.72], [5.53, 11.84, 39.91], [4.43, 10.33, 39.87], [4.33, 4.23, 39.76], [2.82, 2.07, 39.74], [6.86, 2.02, 37.98], [5.64, 0.24, 37.91], [2.98, 2.36, 37.82], [3.96, 3.99, 37.75], [1.44, 2.87, 36.96], [0.32, 1.38, 36.95], [5.6, 3.25, 36.82], [4.06, 1.12, 36.8], [2.71, 5.14, 35.03], [1.56, 3.3, 34.92], [4.22, 1.39, 34.82], [5.21, 3.01, 34.78], [2.67, 1.89, 33.96], [1.64, 0.51, 34.35], [6.88, 2.38, 33.8], [5.26, 0.09, 33.97]], "relaxed_positions_A": [[2.01, 12.03, 7.71], [0.0, 2.0, 9.3], [0.0, 12.03, 10.51], [2.0, 2.01, 10.51], [2.01, 0.0, 11.73], [0.0, 2.01, 13.3], [2.01, 0.0, 16.48], [0.0, 2.01, 18.05], [0.0, 0.0, 19.27], [2.01, 2.01, 19.27], [2.01, 0.0, 20.48], [0.0, 2.01, 22.06], [2.01, 0.0, 25.24], [8.02, 2.02, 26.78], [8.03, 0.05, 28.01], [1.98, 2.02, 28.03], [2.01, 0.01, 29.2], [8.01, 2.01, 30.86], [2.01, 4.01, 7.71], [0.0, 6.02, 9.3], [0.0, 4.01, 10.51], [2.0, 6.02, 10.51], [2.01, 4.01, 11.73], [0.0, 6.02, 13.3], [2.01, 4.01, 16.48], [0.0, 6.02, 18.05], [0.0, 4.01, 19.27], [2.01, 6.02, 19.27], [2.01, 4.01, 20.48], [0.0, 6.02, 22.06], [2.01, 4.01, 25.24], [8.02, 6.01, 26.78], [8.02, 4.02, 28.05], [1.98, 6.01, 28.01], [2.02, 4.03, 29.23], [0.01, 6.05, 30.88], [2.01, 8.02, 7.71], [0.0, 10.03, 9.3], [0.0, 8.02, 10.51], [2.0, 10.03, 10.51], [2.01, 8.02, 11.73], [0.0, 10.03, 13.3], [2.01, 8.02, 16.48], [0.0, 10.03, 18.05], [0.0, 8.02, 19.27], [2.01, 10.03, 19.27], [2.01, 8.02, 20.48], [0.0, 10.03, 22.06], [2.01, 8.02, 25.24], [8.02, 10.04, 26.86], [8.02, 7.99, 28.0], [2.04, 10.03, 28.01], [1.99, 8.01, 29.2], [0.02, 10.05, 30.69], [6.02, 12.03, 7.71], [4.01, 2.0, 9.3], [4.01, 12.03, 10.51], [6.02, 2.01, 10.51], [6.02, 0.0, 11.73], [4.01, 2.01, 13.3], [6.02, 0.0, 16.48], [4.01, 2.01, 18.05], [4.01, 0.0, 19.27], [6.02, 2.01, 19.27], [6.02, 0.0, 20.48], [4.01, 2.01, 22.06], [6.02, 0.0, 25.24], [4.01, 2.01, 26.83], [4.01, 12.02, 28.02], [6.04, 2.02, 28.01], [6.02, 0.02, 29.22], [4.01, 2.02, 30.78], [6.02, 4.01, 7.71], [4.01, 6.02, 9.3], [4.01, 4.01, 10.51], [6.02, 6.02, 10.51], [6.02, 4.01, 11.73], [4.01, 6.02, 13.3], [6.02, 4.01, 16.48], [4.01, 6.02, 18.05], [4.01, 4.01, 19.27], [6.02, 6.02, 19.27], [6.02, 4.01, 20.48], [4.01, 6.02, 22.06], [6.02, 4.01, 25.24], [4.01, 6.02, 26.82], [4.01, 4.02, 28.0], [6.04, 6.02, 28.04], [6.0, 4.01, 29.24], [3.99, 6.03, 30.77], [6.02, 8.02, 7.71], [4.01, 10.03, 9.3], [4.01, 8.02, 10.51], [6.02, 10.03, 10.51], [6.02, 8.02, 11.73], [4.01, 10.03, 13.3], [6.02, 8.02, 16.48], [4.01, 10.03, 18.05], [4.01, 8.02, 19.27], [6.02, 10.03, 19.27], [6.02, 8.02, 20.48], [4.01, 10.03, 22.06], [6.02, 8.02, 25.24], [4.01, 10.03, 26.77], [4.02, 8.04, 28.02], [5.99, 10.03, 28.01], [6.03, 8.03, 29.21], [4.02, 10.03, 30.79], [0.52, 6.68, 52.68], [7.39, 5.04, 52.77], [4.78, 7.2, 52.23], [5.67, 8.71, 52.58], [0.42, 3.6, 51.77], [7.37, 2.04, 51.76], [7.33, 8.03, 51.66], [5.85, 5.84, 51.56], [1.81, 5.8, 49.79], [0.57, 4.06, 49.74], [5.98, 6.16, 49.63], [6.93, 7.79, 49.62], [4.4, 6.67, 48.82], [3.3, 5.14, 48.76], [0.53, 7.07, 48.65], [7.04, 4.93, 48.61], [5.74, 8.89, 46.84], [4.52, 7.11, 46.81], [7.21, 5.21, 46.71], [0.15, 6.84, 46.65], [5.66, 5.72, 45.84], [4.56, 4.21, 45.79], [1.78, 6.14, 45.69], [0.27, 3.98, 45.66], [7.02, 7.93, 43.88], [5.8, 6.15, 43.84], [0.46, 4.25, 43.75], [1.43, 5.88, 43.68], [6.94, 4.76, 42.88], [5.84, 3.25, 42.83], [5.74, 9.19, 42.72], [4.23, 7.03, 42.7], [0.28, 6.97, 40.92], [7.09, 5.19, 40.88], [4.42, 7.3, 40.79], [5.39, 8.93, 40.72], [0.2, 3.8, 39.91], [7.12, 2.28, 39.87], [7.02, 8.22, 39.76], [5.51, 6.06, 39.74], [1.51, 6.02, 37.98], [0.3, 4.24, 37.91], [5.66, 6.36, 37.82], [6.64, 7.99, 37.75], [4.11, 6.87, 36.96], [3.0, 5.37, 36.95], [0.26, 7.26, 36.82], [6.73, 5.11, 36.8], [5.36, 9.12, 35.05], [4.19, 7.3, 34.92], [6.9, 5.39, 34.85], [7.88, 7.0, 34.8], [5.35, 5.91, 33.97], [4.31, 4.52, 34.33], [1.49, 6.38, 33.78], [7.93, 4.08, 34.0], [3.19, 10.69, 52.68], [2.04, 9.06, 52.77], [7.45, 11.21, 52.23], [0.32, 0.68, 52.58], [3.09, 7.62, 51.77], [2.03, 6.06, 51.76], [1.98, 0.0, 51.66], [0.5, 9.86, 51.56], [4.48, 9.81, 49.79], [3.24, 8.07, 49.74], [0.63, 10.17, 49.63], [1.58, 11.8, 49.62], [7.08, 10.68, 48.82], [5.97, 9.15, 48.76], [3.2, 11.08, 48.65], [1.69, 8.94, 48.61], [0.39, 0.87, 46.84], [7.2, 11.13, 46.81], [1.86, 9.23, 46.71], [2.82, 10.85, 46.65], [0.31, 9.74, 45.84], [7.23, 8.22, 45.79], [4.46, 10.15, 45.69], [2.94, 7.99, 45.66], [1.67, 11.94, 43.88], [0.46, 10.16, 43.84], [3.14, 8.26, 43.75], [4.1, 9.89, 43.68], [1.59, 8.77, 42.88], [0.49, 7.26, 42.83], [0.39, 1.16, 42.72], [6.9, 11.04, 42.7], [2.95, 10.98, 40.92], [1.74, 9.2, 40.88], [7.1, 11.31, 40.79], [0.04, 0.91, 40.72], [2.87, 7.81, 39.91], [1.77, 6.3, 39.87], [1.67, 0.2, 39.76], [0.16, 10.08, 39.74], [4.18, 10.03, 37.98], [2.98, 8.25, 37.92], [0.31, 10.37, 37.82], [1.29, 12.01, 37.74], [6.78, 10.88, 36.96], [5.67, 9.38, 36.96], [2.92, 11.26, 36.8], [1.39, 9.13, 36.79], [0.02, 1.1, 35.04], [6.88, 11.32, 34.92], [1.53, 9.39, 34.82], [2.51, 11.01, 34.77], [7.99, 9.89, 33.98], [6.95, 8.5, 34.36], [4.19, 10.4, 33.81], [2.55, 8.08, 33.96], [5.86, 2.67, 52.68], [4.72, 1.03, 52.77], [2.1, 3.19, 52.23], [3.0, 4.7, 52.58], [5.77, 11.63, 51.77], [4.7, 10.07, 51.76], [4.66, 4.01, 51.66], [3.18, 1.83, 51.56], [7.16, 1.79, 49.79], [5.92, 0.04, 49.74], [3.31, 2.15, 49.63], [4.26, 3.78, 49.62], [1.73, 2.66, 48.82], [0.63, 1.13, 48.76], [5.88, 3.06, 48.65], [4.37, 0.91, 48.61], [3.06, 4.88, 46.84], [1.85, 3.1, 46.81], [4.53, 1.2, 46.71], [5.5, 2.83, 46.65], [2.98, 1.71, 45.84], [1.88, 0.2, 45.79], [7.13, 2.12, 45.69], [5.62, 12.0, 45.66], [4.35, 3.92, 43.88], [3.13, 2.14, 43.84], [5.81, 0.24, 43.75], [6.78, 1.87, 43.68], [4.26, 0.75, 42.88], [3.17, 11.27, 42.83], [3.06, 5.17, 42.72], [1.55, 3.01, 42.7], [5.63, 2.96, 40.92], [4.41, 1.18, 40.88], [1.75, 3.29, 40.79], [2.71, 4.92, 40.72], [5.55, 11.82, 39.91], [4.45, 10.31, 39.87], [4.35, 4.21, 39.76], [2.83, 2.05, 39.74], [6.86, 2.01, 37.98], [5.64, 0.23, 37.91], [2.99, 2.35, 37.82], [3.96, 3.98, 37.74], [1.44, 2.85, 36.95], [0.32, 1.36, 36.95], [5.6, 3.24, 36.8], [4.06, 1.11, 36.78], [2.71, 5.13, 35.03], [1.56, 3.3, 34.92], [4.21, 1.38, 34.81], [5.2, 3.0, 34.76], [2.65, 1.88, 33.95], [1.62, 0.49, 34.34], [6.88, 2.37, 33.8], [5.25, 0.07, 33.97]], "largest_force_eV_per_A": 0.066}, "run_times": ["structure search with the learned potential PET-MAD and D3 (276 atoms): 540 s on 16 vCPUs (AMD EPYC).", "r²SCAN+rVV10 potentials and edges of a bulk crystal in our DFT code, 2 runs (6 to 8 atoms): 4 s each on 16 vCPUs (AMD EPYC).", "HSE06 band edges of a bulk crystal in our DFT code, 2 runs (6 to 8 atoms): 5 to 10 s each on 16 vCPUs (AMD EPYC).", "r²SCAN+rVV10 relaxation of a slab in our DFT code, 3 runs (108 to 276 atoms): 124 to 2,074 s each on 16 vCPUs (Intel Xeon).", "r²SCAN+rVV10 single point of a slab in our DFT code, 3 runs (108 to 276 atoms): 72 to 1,123 s each on 16 vCPUs (Intel Xeon)."]}